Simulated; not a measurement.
{"property": "how strain changes a point defect's energies", "host": "bixbyite Y2O3", "formula": "Y2O3", "defect": "Ge on a site of Y paired with N on a site of O", "symbol": "Ge_Y–N_O", "method": "Plane-wave PAW DFT, in a supercell of 160 sites with one k-point away from Γ, Gaussian smearing of 0.01 eV and no symmetry, at 0 K and without vibrations, dispersion or spin–orbit coupling. Each charge starts from its own lowest site, structure and spin, which a search of many sites, rebonded shapes and random moves had found in r²SCAN and HSE06, without strain and with an older build. HSE06 relaxed the atoms to 0.005 eV/Å without strain, and to 0.01 at each strain of the series. DD-r²SCAN and r²SCAN each moved the atoms again, without strain. Each method has its own lattice and elastic constants, and its cutoff's middle is 510 eV in HSE06, 570 eV in DD-r²SCAN and 570 eV in r²SCAN. DD-r²SCAN is a dielectric-dependent global hybrid on r²SCAN, whose 26.7% of exact exchange is the inverse of r²SCAN's optical permittivity. Each relaxed cell was searched for lower electronic states, with an open shell's net spin held. A strained one starts from the unstrained structure and magnetic order, so another form may come lower under strain. Dipoles come from the stress less the perfect supercell's, averaged over the defect's own symmetry. Charged formation energies have Kumagai and Oba's correction, with r²SCAN's static permittivity and its slope in the strain. Their dipoles take the band edge's own slope, in place of the program's estimated offset.", "known_error": "Against measurements, and as a share of their mean size, HSE06 missed the volumes of 12 dopants in Si, Ge, GaAs and diamond by 20% on average, the pressure shifts of 16 levels in Si, Ge, GaAs and InP by 19%, and the traceless dipoles of 6 defects in Si and diamond by 26%, with every clear sign right. Most of those levels' shifts are largely the band's own. No other host was checked, and so no oxide or nitride.", "definitions": "Strain and stress are positive in tension. The conventional cell's a lies along x and its b in the plane of x and y, and tensors are listed as xx, yy, zz, yz, xz and xy. The elastic dipole is minus the formation energy's slope in the strain, with the atoms' chemical potentials fixed. The relaxation volume is that energy's slope in the pressure, where 1 Å³ is 6.24 meV/GPa. It's the crystal's change of volume at a fixed number of sites. An atom's listed neighbours are only its nearest, and may leave out bonds that are over about a tenth longer. A charged defect's values depend on where its electrons go, and have the Fermi level tied to the valence band's top unless they name the conduction band. Where a strain splits either edge, dipoles and slopes take its mean, while the series takes the highest valence state and the lowest conduction one. Under biaxial strain the crystal is a film on the named plane with a free face, and under uniaxial stress a bar along the named direction with free sides, both by linear elasticity. Slopes are for the printed orientation under each equivalent plane or direction. The series takes at each sign the one that lowers the energy most, as if the defect could turn. Each charge is oriented and turned by itself, so the difference of two charges' printed slopes needn't be a level's. The values hold only for the printed form and its copies under the host's symmetry. Any form on an unlike site or along an unlike bond wasn't strained, though it can lie close in energy and have slopes of the other sign.", "notes": ["By the search it can also take the charge -3, +3, +4 and +5, at which it wasn't strained.", "All the methods share a supercell and k-point that needn't have the host's symmetry. Where an unpaired electron has nearly equal orbitals to choose from, that can pick one or turn the dipole."], "host_crystal": {"space_group": "Ia-3", "a_b_c_Å": {"HSE06": [10.587, 10.587, 10.587], "DD-r²SCAN": [10.566, 10.566, 10.566], "r²SCAN": [10.609, 10.609, 10.609]}, "volume_per_atom_Å3": {"HSE06": 14.83, "DD-r²SCAN": 14.75, "r²SCAN": 14.93}, "bulk_modulus_GPa": {"HSE06": 149, "DD-r²SCAN": 156, "r²SCAN": 149}, "elastic_constants_in_HSE06_GPa": {"C11": 226, "C12": 110, "C44": 76}, "band_gap_eV": {"HSE06": 5.69, "DD-r²SCAN": 6.87, "r²SCAN": 4.67}, "gap_under_pressure_meV_per_GPa": {"HSE06": 28.9, "DD-r²SCAN": 29.2, "r²SCAN": 27.2}, "dipole_to_add_per_unit_charge_for_the_conduction_band_in_HSE06_eV": [4.3, 4.3, 4.3, 0.0, 0.0, 0.0]}, "states": [{"charge": 1, "net_spin_μB": 1, "structure_in_HSE06": {"point_group_within_0.04_Å": "1", "in_words": "One Ge has 3 O at 1.81 to 1.83 Å and 1 N at 1.86 Å, and lies 0.32 Å from a site of Y, which in the perfect crystal has 6 neighbours at a mean 2.28 Å. One N has 1 Ge at 1.86 Å and 3 Y at 2.53 to 2.63 Å, and lies 0.61 Å from a site of O, which in the perfect crystal has 4 neighbours at a mean 2.28 Å. The host's other largest moves are O by 0.53 Å and O by 0.36 Å. The largest moments, in μB, are 0.75 on N.", "nearest_atoms_Å": ["N -0.39 0.63 0.56", "Ge 0.39 -0.63 -0.56", "O 1.57 -1.65 0.36", "O -0.45 -1.79 -1.69", "O 1.53 0.42 -1.52", "Y 0.47 2.06 2.47", "Y -2.26 -0.29 2.12", "Y -2.25 2.05 -0.63", "O -1.35 0.92 -2.27"]}, "Bader_charges_and_volumes_in_HSE06": "Ge +2.37 e and 8.0 Å³; N -1.31 e and 18.1 Å³; the perfect host's O -1.49 e and 16.2 Å³; the perfect host's Y +2.23 e and 12.8 Å³", "elastic_dipole_eV": {"HSE06": [-8.7, -8.2, -5.6, -1.6, -0.3, -1.5], "DD-r²SCAN": [-9.6, -8.8, -6.3, -1.7, -0.3, -1.5], "r²SCAN": [-9.0, -8.4, -5.9, -1.5, -0.2, -1.6]}, "relaxation_volume_Å3": {"HSE06": -8.0, "DD-r²SCAN": -8.5, "r²SCAN": -8.4}, "relaxation_volume_with_the_Fermi_level_at_the_conduction_band_Å3": {"HSE06": -3.4, "DD-r²SCAN": -3.8, "r²SCAN": -4.0}, "slopes_of_the_formation_energy": {"meV_per_%_of_biaxial_strain": {"(0 0 1)": {"HSE06": 114, "DD-r²SCAN": 121, "r²SCAN": 114}, "(0 1 0)": {"HSE06": 63, "DD-r²SCAN": 71, "r²SCAN": 65}, "(1 0 0)": {"HSE06": 53, "DD-r²SCAN": 56, "r²SCAN": 53}}, "meV_per_%_of_strain_under_uniaxial_stress": {"[1 1 0]": {"HSE06": 64, "DD-r²SCAN": 67, "r²SCAN": 65}, "[1 -1 0]": {"HSE06": 27, "DD-r²SCAN": 31, "r²SCAN": 27}, "[1 0 -1]": {"HSE06": 22, "DD-r²SCAN": 25, "r²SCAN": 23}, "[1 0 1]": {"HSE06": 29, "DD-r²SCAN": 33, "r²SCAN": 29}, "[0 1 -1]": {"HSE06": 2, "DD-r²SCAN": 2, "r²SCAN": 3}, "[0 1 1]": {"HSE06": 40, "DD-r²SCAN": 43, "r²SCAN": 39}}}}, {"charge": 0, "net_spin_μB": 0, "structure_in_HSE06": {"point_group_within_0.1_Å": "1", "in_words": "One Ge has 1 N at 1.82 Å and 3 O at 1.85 to 1.86 Å, and lies 0.27 Å from a site of Y, which in the perfect crystal has 6 neighbours at a mean 2.28 Å. One N has 1 Ge at 1.82 Å and 3 Y at 2.39 to 2.44 Å, and lies 0.47 Å from a site of O, which in the perfect crystal has 4 neighbours at a mean 2.28 Å. The host's other largest moves are O by 0.59 Å, O by 0.42 Å and O by 0.42 Å.", "nearest_atoms_Å": ["N -0.41 0.60 0.55", "Ge 0.41 -0.60 -0.55", "O 1.61 -1.71 0.33", "O 1.62 0.34 -1.59", "O -0.40 -1.83 -1.69", "Y 0.52 1.92 2.32", "Y -2.10 -0.38 1.99", "Y -2.08 1.91 -0.65", "O -1.29 0.85 -2.38", "O -1.29 -2.20 1.14"]}, "Bader_charges_and_volumes_in_HSE06": "Ge +2.30 e and 8.4 Å³; N -1.81 e and 18.8 Å³", "elastic_dipole_eV": {"HSE06": [-10.2, -7.7, -7.5, -2.2, 0.1, 0.4], "DD-r²SCAN": [-11.2, -8.6, -8.3, -2.3, 0.2, 0.3], "r²SCAN": [-10.4, -7.9, -7.7, -2.2, 0.1, 0.3]}, "relaxation_volume_Å3": {"HSE06": -9.1, "DD-r²SCAN": -9.6, "r²SCAN": -9.3}, "slopes_of_the_formation_energy": {"meV_per_%_of_biaxial_strain": {"(0 0 1)": {"HSE06": 106, "DD-r²SCAN": 115, "r²SCAN": 106}, "(0 1 0)": {"HSE06": 101, "DD-r²SCAN": 110, "r²SCAN": 102}, "(1 0 0)": {"HSE06": 52, "DD-r²SCAN": 57, "r²SCAN": 51}}, "meV_per_%_of_strain_under_uniaxial_stress": {"[1 1 0]": {"HSE06": 38, "DD-r²SCAN": 42, "r²SCAN": 38}, "[1 -1 0], [0 1 1]": {"HSE06": 47, "DD-r²SCAN": 50, "r²SCAN": 46}, "[1 0 -1]": {"HSE06": 42, "DD-r²SCAN": 46, "r²SCAN": 42}, "[1 0 1]": {"HSE06": 39, "DD-r²SCAN": 43, "r²SCAN": 39}, "[0 1 -1]": {"HSE06": -6, "DD-r²SCAN": -4, "r²SCAN": -5}}}}, {"charge": -2, "net_spin_μB": 0, "structure_in_HSE06": {"point_group_within_0.1_Å": "1", "in_words": "One Ge has 1 N at 1.85 Å, and lies 0.39 Å from a site of Y, which in the perfect crystal has 6 neighbours at a mean 2.28 Å. One N has 1 Ge at 1.85 Å and 3 Y at 2.27 to 2.35 Å, and lies on a site of O, which in the perfect crystal has 4 neighbours at a mean 2.28 Å. The host's other largest moves are O by 0.48 Å and O by 0.32 Å.", "nearest_atoms_Å": ["Ge -0.34 -0.59 -0.62", "N 0.34 0.59 0.62", "Y -0.67 2.25 1.79", "Y 1.98 -0.72 1.51", "Y 1.65 1.94 -0.81", "O -2.17 0.99 -2.06", "O -2.01 -2.29 -2.61"]}, "Bader_charges_and_volumes_in_HSE06": "Ge +1.18 e and 18.0 Å³; N -1.85 e and 18.1 Å³", "elastic_dipole_eV": {"HSE06": [10.9, 10.2, 10.6, 1.4, -1.7, -2.2], "DD-r²SCAN": [10.9, 10.3, 11.5, 1.4, -1.8, -2.6], "r²SCAN": [10.5, 9.9, 10.4, 1.5, -1.8, -2.3]}, "relaxation_volume_Å3": {"HSE06": 11.4, "DD-r²SCAN": 11.2, "r²SCAN": 11.1}, "relaxation_volume_with_the_Fermi_level_at_the_conduction_band_Å3": {"HSE06": 2.1, "DD-r²SCAN": 1.9, "r²SCAN": 2.4}, "slopes_of_the_formation_energy": {"meV_per_%_of_biaxial_strain": {"(0 0 1)": {"HSE06": -107, "DD-r²SCAN": -98, "r²SCAN": -99}, "(0 1 0)": {"HSE06": -116, "DD-r²SCAN": -121, "r²SCAN": -110}, "(1 0 0)": {"HSE06": -101, "DD-r²SCAN": -109, "r²SCAN": -97}}, "meV_per_%_of_strain_under_uniaxial_stress": {"[1 1 0]": {"HSE06": -16, "DD-r²SCAN": -9, "r²SCAN": -12}, "[1 -1 0]": {"HSE06": -70, "DD-r²SCAN": -70, "r²SCAN": -67}, "[1 0 -1]": {"HSE06": -67, "DD-r²SCAN": -71, "r²SCAN": -66}, "[1 0 1]": {"HSE06": -26, "DD-r²SCAN": -27, "r²SCAN": -23}, "[0 1 -1]": {"HSE06": -24, "DD-r²SCAN": -27, "r²SCAN": -21}, "[0 1 1]": {"HSE06": -58, "DD-r²SCAN": -61, "r²SCAN": -57}}}}], "levels": [{"transition": "(+1/0)", "above_the_valence_band_eV": {"HSE06": 2.1, "DD-r²SCAN": 2.92, "r²SCAN": 1.39}, "growth_of_its_distance_from_the_valence_band_meV_per_GPa": {"HSE06": -7, "DD-r²SCAN": -7, "r²SCAN": -6}, "growth_of_its_distance_from_the_conduction_band_meV_per_GPa": {"HSE06": 36, "DD-r²SCAN": 36, "r²SCAN": 33}}, {"transition": "(0/-2)", "notes": ["These charges' lowest forms are different centres, on unlike sites, along unlike axes or with their parts exchanged. So this level and its shifts hold only if the defect can move from one to the other."], "above_the_valence_band_eV": {"HSE06": 4.16, "DD-r²SCAN": 5.04, "r²SCAN": 3.38}, "growth_of_its_distance_from_the_valence_band_meV_per_GPa": {"HSE06": 64, "DD-r²SCAN": 65, "r²SCAN": 64}, "growth_of_its_distance_from_the_conduction_band_meV_per_GPa": {"HSE06": -35, "DD-r²SCAN": -36, "r²SCAN": -36}}], "agreement_of_the_methods": "Each of the defect's volumes and slopes has 3 methods. Of the 33 that aren't close to zero, they agree on every sign, and their range is a median 9% of the largest size. They agree on the order of the charges' volumes.", "series_in_HSE06": {"hydrostatic_pressure": {"volume_change_%": [-1.5, 0.0, 1.5], "pressure_GPa": [2.31, 0.0, -2.16], "band_gap_eV": [5.75, 5.685, 5.621], "charge_+1": {"change_in_formation_energy_meV": [-118, 0, 104], "the_same_at_the_conduction_band_meV": [-54, 0, 40], "mean_distance_from_Ge_to_its_3_nearest_O_Å": [1.817, 1.819, 1.82], "mean_distance_from_N_to_its_1_nearest_Ge_Å": [1.857, 1.862, 1.867]}, "charge_0": {"change_in_formation_energy_meV": [-132, 0, 122], "mean_distance_from_Ge_to_its_1_nearest_N_Å": [1.816, 1.822, 1.828], "mean_distance_from_N_to_its_1_nearest_Ge_Å": [1.816, 1.822, 1.828]}, "charge_-2": {"change_in_formation_energy_meV": [155, 0, -161], "mean_distance_from_Ge_to_its_1_nearest_N_Å": [1.849, 1.847, 1.844], "mean_distance_from_N_to_its_1_nearest_Ge_Å": [1.849, 1.847, 1.844]}, "(+1/0)_above_the_valence_band_eV": [2.082, 2.096, 2.114], "(0/-2)_between_different_centres_above_the_valence_band_eV": [4.302, 4.159, 4.017]}, "biaxial_strain_on_(0 0 1)_unless_another_is_named": {"strain_%": [-2.0, -1.0, 0.0, 1.0, 2.0], "stress_GPa": [-4.82, -2.34, 0.0, 2.22, 4.31], "volume_change_per_unit_strain": 1.02, "band_gap_eV": [5.732, 5.714, 5.685, 5.617, 5.537], "rise_of_the_valence_top_beyond_its_mean_slope_meV": [33, 13, 0, 23, 56], "charge_+1": {"plane": ["(0 0 1)", "(0 0 1)", null, "(1 0 0)", "(1 0 0)"], "change_in_formation_energy_meV": [-237, -110, 0, 67, 129], "the_same_at_the_conduction_band_meV": [-190, -82, 0, -1, -19], "mean_distance_from_Ge_to_its_3_nearest_O_Å": [1.816, 1.818, 1.819, 1.819, 1.819], "mean_distance_from_N_to_its_1_nearest_Ge_Å": [1.858, 1.86, 1.862, 1.866, 1.87]}, "charge_0": {"plane": ["(0 0 1)", "(0 0 1)", null, "(1 0 0)", "(1 0 0)"], "change_in_formation_energy_meV": [-240, -113, 0, 45, 76], "mean_distance_from_Ge_to_its_1_nearest_N_Å": [1.816, 1.819, 1.822, 1.827, 1.831], "mean_distance_from_N_to_its_1_nearest_Ge_Å": [1.816, 1.819, 1.822, 1.827, 1.831]}, "charge_-2": {"plane": ["(1 0 0)", "(1 0 0)", null, "(0 1 0)", "(0 1 0)"], "change_in_formation_energy_meV": [93, 63, 0, -169, -380], "mean_distance_from_Ge_to_its_1_nearest_N_Å": [1.86, 1.854, 1.847, 1.846, 1.845], "mean_distance_from_N_to_its_1_nearest_Ge_Å": [1.86, 1.854, 1.847, 1.846, 1.845]}, "(+1/0)_above_the_valence_band_eV": [2.093, 2.093, 2.096, 2.074, 2.043], "(0/-2)_between_different_centres_above_the_valence_band_eV": [4.325, 4.247, 4.159, 4.051, 3.931]}, "uniaxial_stress_along_[1 1 0]_unless_another_is_named": {"strain_%": [-1.0, 0.0, 1.0], "stress_GPa": [-1.86, 0.0, 1.8], "volume_change_per_unit_strain": 0.41, "band_gap_eV": [5.696, 5.685, 5.658], "rise_of_the_valence_top_beyond_its_mean_slope_meV": [5, 0, 8], "charge_+1": {"direction": ["[1 1 0]", null, "[0 1 -1]"], "change_in_formation_energy_meV": [-63, 0, 6], "the_same_at_the_conduction_band_meV": [-52, 0, -21], "mean_distance_from_Ge_to_its_3_nearest_O_Å": [1.819, 1.819, 1.818], "mean_distance_from_N_to_its_1_nearest_Ge_Å": [1.861, 1.862, 1.861]}, "charge_0": {"direction": ["[0 1 1]", null, "[0 1 -1]"], "change_in_formation_energy_meV": [-50, 0, -8], "mean_distance_from_Ge_to_its_1_nearest_N_Å": [1.818, 1.822, 1.822], "mean_distance_from_N_to_its_1_nearest_Ge_Å": [1.818, 1.822, 1.822]}, "charge_-2": {"direction": ["[1 1 0]", null, "[1 -1 0]"], "change_in_formation_energy_meV": [-1, 0, -90], "mean_distance_from_Ge_to_its_1_nearest_N_Å": [1.847, 1.847, 1.848], "mean_distance_from_N_to_its_1_nearest_Ge_Å": [1.847, 1.847, 1.848]}, "(+1/0)_above_the_valence_band_eV": [2.109, 2.096, 2.081], "(0/-2)_between_different_centres_above_the_valence_band_eV": [4.184, 4.159, 4.118]}}, "run_times": ["HSE06 relaxation and search for lower states of the perfect supercell, in the DFT code (160 atoms): 39 s on one H200.", "HSE06 relaxation and search for lower states, in the DFT code, 3 runs (160 atoms): 41 to 43 s each on one H100.", "HSE06 relaxations and searches for lower states under strain of the perfect supercell, in the DFT code, 6 runs (160 atoms): 62 to 134 s each on one H200.", "HSE06 relaxations and searches for lower states under strain of the perfect supercell, in the DFT code, 2 runs (160 atoms): 76 to 123 s each on one H100.", "HSE06 relaxations and searches for lower states under strain, in the DFT code, 3 runs (160 atoms): 275 to 340 s each on one H100.", "DD-r²SCAN relaxation and search for lower states of the perfect supercell, in the DFT code (160 atoms): 51 s on one H200.", "DD-r²SCAN relaxation and search for lower states, in the DFT code, 3 runs (160 atoms): 58 to 83 s each on one H100.", "r²SCAN relaxation and search for lower states of the perfect supercell, in the DFT code (160 atoms): 117 s on 16 vCPUs (AMD EPYC).", "r²SCAN relaxation and search for lower states, in the DFT code, 3 runs (160 atoms): 265 to 316 s each on 16 vCPUs (AMD EPYC 9755, Intel Xeon 6975P-C)."]}